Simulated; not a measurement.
{"series": "On LaCl₃(10-10), one La atom takes one PF₃ after another", "what_changes": "their number", "about": "These values are gathered from the members' own records, and the series may have further members that aren't given here. A pair of members is compared in the methods that have both. The methods disagree on it if two put it in opposite orders, each by more than any stated margin, and it's otherwise too close to tell if one is within that margin. Signs are counted likewise. A percentage is null where the mean size is within the margin. Agreement between methods doesn't show that they're right.", "quantities": [{"quantity": "the energy to take up the last ligand, in eV", "methods_and_checks": ["A model of a step in thermal atomic layer etching. Materials and reagents are varied systematically, so this pair needn't be a known or workable etch. Each value is the energy of its equation's right side less the left, so a large positive one is a very unfavourable step. What isn't in square brackets is a gas. Each gas is the one written molecule, though some would condense or form dimers, as those of Al and Ga do strongly. Plane-wave PAW DFT, with no zero-point terms. Learned potentials proposed the structures, r²SCAN+rVV10 converged them, and any other method is a single point on those. RPBE has no dispersion term, so can put a state that dispersion binds, as it does a large adsorbed molecule, far too high. This sort of step hasn't been checked against measurements on surfaces. With two or more ligands on the atom, one search alone can miss a far lower form. "], "members": [{"member": "1", "note": "[surface] + PF₃ → [La with 1 PF₃].", "r²SCAN+rVV10": -0.55, "HSE06-D3(BJ)": -0.56, "rev-vdW-DF2": -0.4, "RPBE": 0.08, "ωB97M-V": -0.5}, {"member": "2", "note": "[La with 1 PF₃] + PF₃ → [La with 2 PF₃]. With 2 PF₃, 1 of the surface's own Cl has gone to a new site, and that state's energy includes this, on which the methods can differ much. In r²SCAN+rVV10 the last PF₃'s uptake costs energy. Only forms that hold it on this La atom were counted, so that state may be a forced one, whose energy includes the cost of opening the site, or a lower form was missed. The bonds that tie the atom to the surface fall from 8 to 7. By a learned potential, the surface with 2 PF₃ on its La atom is metastable by about 1.2 eV.", "r²SCAN+rVV10": 0.62, "HSE06-D3(BJ)": 0.65, "rev-vdW-DF2": 0.72, "RPBE": 1.26, "ωB97M-V": 0.77}], "agreement": {"margin": 0.03, "all methods but RPBE": {"on_each_member's_sign": {"agree": 2, "disagree": 0}, "on_each_pair's_order": {"agree": 1, "disagree": 0}}, "all methods": {"on_each_member's_sign": {"agree": 1, "disagree": 1}, "on_each_pair's_order": {"agree": 1, "disagree": 0}}, "HSE06-D3(BJ) against r²SCAN+rVV10": {"on_each_member's_sign": {"agree": 2, "disagree": 0}, "on_each_pair's_order": {"agree": 1, "disagree": 0}, "mean_difference": 0.01, "mean_absolute_difference_as_percent_of_the_mean_size": 3.4, "mean_absolute_difference_in_changes_between_members_as_percent_of_their_mean_size": 3.4}, "rev-vdW-DF2 against r²SCAN+rVV10": {"on_each_member's_sign": {"agree": 2, "disagree": 0}, "on_each_pair's_order": {"agree": 1, "disagree": 0}, "mean_difference": 0.125, "mean_absolute_difference_as_percent_of_the_mean_size": 21.4, "mean_absolute_difference_in_changes_between_members_as_percent_of_their_mean_size": 4.3}, "ωB97M-V against r²SCAN+rVV10": {"on_each_member's_sign": {"agree": 2, "disagree": 0}, "on_each_pair's_order": {"agree": 1, "disagree": 0}, "mean_difference": 0.1, "mean_absolute_difference_as_percent_of_the_mean_size": 17.1, "mean_absolute_difference_in_changes_between_members_as_percent_of_their_mean_size": 8.5}, "RPBE against r²SCAN+rVV10": {"on_each_member's_sign": {"agree": 1, "disagree": 1}, "on_each_pair's_order": {"agree": 1, "disagree": 0}, "mean_difference": 0.635, "mean_absolute_difference_as_percent_of_the_mean_size": 108.5, "mean_absolute_difference_in_changes_between_members_as_percent_of_their_mean_size": 0.9}}}, {"quantity": "the energy for the atom to leave with its ligands, in eV", "methods_and_checks": ["A model of a step in thermal atomic layer etching. Materials and reagents are varied systematically, so this pair needn't be a known or workable etch. Each value is the energy of its equation's right side less the left, so a large positive one is a very unfavourable step. What isn't in square brackets is a gas. Each gas is the one written molecule, though some would condense or form dimers, as those of Al and Ga do strongly. Plane-wave PAW DFT, with no zero-point terms. Learned potentials proposed the structures, r²SCAN+rVV10 converged them, and any other method is a single point on those. RPBE has no dispersion term, so can put a state that dispersion binds, as it does a large adsorbed molecule, far too high. This sort of step hasn't been checked against measurements on surfaces. With two or more ligands on the atom, one search alone can miss a far lower form. "], "members": [{"member": "1", "note": "[La with 1 PF₃] → [vacancy] + LaCl₃(PF₃).", "r²SCAN+rVV10": 4.97, "HSE06-D3(BJ)": 5.19, "rev-vdW-DF2": 4.51, "RPBE": 2.04, "ωB97M-V": 5.54}, {"member": "2", "note": "[La with 2 PF₃] → [vacancy] + LaCl₃(PF₃)₂. With 2 PF₃, 1 of the surface's own Cl has gone to a new site, and that state's energy includes this, on which the methods can differ much. In r²SCAN+rVV10 the last PF₃'s uptake costs energy. Only forms that hold it on this La atom were counted, so that state may be a forced one, whose energy includes the cost of opening the site, or a lower form was missed. The bonds that tie the atom to the surface fall from 8 to 7. By a learned potential, the surface with 2 PF₃ on its La atom is metastable by about 1.2 eV.", "r²SCAN+rVV10": 3.98, "HSE06-D3(BJ)": 4.19, "rev-vdW-DF2": 3.55, "RPBE": 0.73, "ωB97M-V": 4.44}], "agreement": {"margin": 0.03, "all methods but RPBE": {"on_each_member's_sign": {"agree": 2, "disagree": 0}, "on_each_pair's_order": {"agree": 1, "disagree": 0}}, "all methods": {"on_each_member's_sign": {"agree": 2, "disagree": 0}, "on_each_pair's_order": {"agree": 1, "disagree": 0}}, "HSE06-D3(BJ) against r²SCAN+rVV10": {"on_each_member's_sign": {"agree": 2, "disagree": 0}, "on_each_pair's_order": {"agree": 1, "disagree": 0}, "mean_difference": 0.215, "mean_absolute_difference_as_percent_of_the_mean_size": 4.8, "mean_absolute_difference_in_changes_between_members_as_percent_of_their_mean_size": 1.0}, "rev-vdW-DF2 against r²SCAN+rVV10": {"on_each_member's_sign": {"agree": 2, "disagree": 0}, "on_each_pair's_order": {"agree": 1, "disagree": 0}, "mean_difference": -0.445, "mean_absolute_difference_as_percent_of_the_mean_size": 9.9, "mean_absolute_difference_in_changes_between_members_as_percent_of_their_mean_size": 3.0}, "ωB97M-V against r²SCAN+rVV10": {"on_each_member's_sign": {"agree": 2, "disagree": 0}, "on_each_pair's_order": {"agree": 1, "disagree": 0}, "mean_difference": 0.515, "mean_absolute_difference_as_percent_of_the_mean_size": 11.5, "mean_absolute_difference_in_changes_between_members_as_percent_of_their_mean_size": 11.1}, "RPBE against r²SCAN+rVV10": {"on_each_member's_sign": {"agree": 2, "disagree": 0}, "on_each_pair's_order": {"agree": 1, "disagree": 0}, "mean_difference": -3.09, "mean_absolute_difference_as_percent_of_the_mean_size": 69.1, "mean_absolute_difference_in_changes_between_members_as_percent_of_their_mean_size": 32.3}}}, {"quantity": "the energy of the whole removal from this site, in eV", "methods_and_checks": ["A model of a step in thermal atomic layer etching. Materials and reagents are varied systematically, so this pair needn't be a known or workable etch. Each value is the energy of its equation's right side less the left, so a large positive one is a very unfavourable step. What isn't in square brackets is a gas. Each gas is the one written molecule, though some would condense or form dimers, as those of Al and Ga do strongly. Plane-wave PAW DFT, with no zero-point terms. Learned potentials proposed the structures, r²SCAN+rVV10 converged them, and any other method is a single point on those. RPBE has no dispersion term, so can put a state that dispersion binds, as it does a large adsorbed molecule, far too high. This sort of step hasn't been checked against measurements on surfaces. With two or more ligands on the atom, one search alone can miss a far lower form. "], "members": [{"member": "1", "note": "[surface] + PF₃ → [vacancy] + LaCl₃(PF₃).", "r²SCAN+rVV10": 4.42, "HSE06-D3(BJ)": 4.63, "rev-vdW-DF2": 4.11, "RPBE": 2.12, "ωB97M-V": 5.03}, {"member": "2", "note": "[surface] + 2 PF₃ → [vacancy] + LaCl₃(PF₃)₂.", "r²SCAN+rVV10": 4.05, "HSE06-D3(BJ)": 4.27, "rev-vdW-DF2": 3.87, "RPBE": 2.06, "ωB97M-V": 4.71}], "agreement": {"margin": 0.03, "all methods but RPBE": {"on_each_member's_sign": {"agree": 2, "disagree": 0}, "on_each_pair's_order": {"agree": 1, "disagree": 0}}, "all methods": {"on_each_member's_sign": {"agree": 2, "disagree": 0}, "on_each_pair's_order": {"agree": 1, "disagree": 0}}, "HSE06-D3(BJ) against r²SCAN+rVV10": {"on_each_member's_sign": {"agree": 2, "disagree": 0}, "on_each_pair's_order": {"agree": 1, "disagree": 0}, "mean_difference": 0.215, "mean_absolute_difference_as_percent_of_the_mean_size": 5.1, "mean_absolute_difference_in_changes_between_members_as_percent_of_their_mean_size": 2.7}, "rev-vdW-DF2 against r²SCAN+rVV10": {"on_each_member's_sign": {"agree": 2, "disagree": 0}, "on_each_pair's_order": {"agree": 1, "disagree": 0}, "mean_difference": -0.245, "mean_absolute_difference_as_percent_of_the_mean_size": 5.8, "mean_absolute_difference_in_changes_between_members_as_percent_of_their_mean_size": 35.1}, "ωB97M-V against r²SCAN+rVV10": {"on_each_member's_sign": {"agree": 2, "disagree": 0}, "on_each_pair's_order": {"agree": 1, "disagree": 0}, "mean_difference": 0.635, "mean_absolute_difference_as_percent_of_the_mean_size": 15.0, "mean_absolute_difference_in_changes_between_members_as_percent_of_their_mean_size": 13.5}, "RPBE against r²SCAN+rVV10": {"on_each_member's_sign": {"agree": 2, "disagree": 0}, "on_each_pair's_order": {"agree": 1, "disagree": 0}, "mean_difference": -2.14, "mean_absolute_difference_as_percent_of_the_mean_size": 50.6, "mean_absolute_difference_in_changes_between_members_as_percent_of_their_mean_size": 83.8}}}, {"quantity": "the energy of the whole removal from the bulk crystal, in eV", "methods_and_checks": ["A model of a step in thermal atomic layer etching. Materials and reagents are varied systematically, so this pair needn't be a known or workable etch. Each value is the energy of its equation's right side less the left, so a large positive one is a very unfavourable step. What isn't in square brackets is a gas. Each gas is the one written molecule, though some would condense or form dimers, as those of Al and Ga do strongly. Plane-wave PAW DFT, with no zero-point terms. Learned potentials proposed the structures, r²SCAN+rVV10 converged them, and any other method is a single point on those. RPBE has no dispersion term, so can put a state that dispersion binds, as it does a large adsorbed molecule, far too high. This sort of step hasn't been checked against measurements on surfaces. With two or more ligands on the atom, one search alone can miss a far lower form. "], "members": [{"member": "1", "note": "[La's share of the crystal] + PF₃ → LaCl₃(PF₃).", "r²SCAN+rVV10": 2.98, "HSE06-D3(BJ)": 3.18, "rev-vdW-DF2": 2.79, "RPBE": 1.4, "ωB97M-V": 3.39}, {"member": "2", "note": "[La's share of the crystal] + 2 PF₃ → LaCl₃(PF₃)₂.", "r²SCAN+rVV10": 2.61, "HSE06-D3(BJ)": 2.82, "rev-vdW-DF2": 2.55, "RPBE": 1.35, "ωB97M-V": 3.07}], "agreement": {"margin": 0.03, "all methods but RPBE": {"on_each_member's_sign": {"agree": 2, "disagree": 0}, "on_each_pair's_order": {"agree": 1, "disagree": 0}}, "all methods": {"on_each_member's_sign": {"agree": 2, "disagree": 0}, "on_each_pair's_order": {"agree": 1, "disagree": 0}}, "HSE06-D3(BJ) against r²SCAN+rVV10": {"on_each_member's_sign": {"agree": 2, "disagree": 0}, "on_each_pair's_order": {"agree": 1, "disagree": 0}, "mean_difference": 0.205, "mean_absolute_difference_as_percent_of_the_mean_size": 7.3, "mean_absolute_difference_in_changes_between_members_as_percent_of_their_mean_size": 2.7}, "rev-vdW-DF2 against r²SCAN+rVV10": {"on_each_member's_sign": {"agree": 2, "disagree": 0}, "on_each_pair's_order": {"agree": 1, "disagree": 0}, "mean_difference": -0.125, "mean_absolute_difference_as_percent_of_the_mean_size": 4.5, "mean_absolute_difference_in_changes_between_members_as_percent_of_their_mean_size": 35.1}, "ωB97M-V against r²SCAN+rVV10": {"on_each_member's_sign": {"agree": 2, "disagree": 0}, "on_each_pair's_order": {"agree": 1, "disagree": 0}, "mean_difference": 0.435, "mean_absolute_difference_as_percent_of_the_mean_size": 15.6, "mean_absolute_difference_in_changes_between_members_as_percent_of_their_mean_size": 13.5}, "RPBE against r²SCAN+rVV10": {"on_each_member's_sign": {"agree": 2, "disagree": 0}, "on_each_pair's_order": {"agree": 1, "disagree": 0}, "mean_difference": -1.42, "mean_absolute_difference_as_percent_of_the_mean_size": 50.8, "mean_absolute_difference_in_changes_between_members_as_percent_of_their_mean_size": 86.5}}}]}